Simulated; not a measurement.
{"series": "Thermal ALD from Rh(hfac)(CO)2 and HCOOH", "what_changes": "the film or its face", "about": "These values are gathered from the members' own records, and the series may have further members that aren't given here. A pair of members is compared in the methods that have both. The methods disagree on it if two put it in opposite orders, each by more than any stated margin, and it's otherwise too close to tell if one is within that margin. Signs are counted likewise. A percentage is null where the mean size is within the margin. Agreement between methods doesn't show that they're right.", "quantities": [{"quantity": "the lowest temperature at which the film grows, limited or not, in K", "methods_and_checks": ["Our own mean-field simulations of thermal ALD on one face of the film, every 25 °C from 50 to 650 °C, with rate constants from plane-wave DFT: rev-vdW-DF2's structures and vibrations, and each functional's single points. Doses are 10 Pa of the precursor for 2 s and 100 Pa of each co-reactant for 10 s. optB88-vdW is close kin to rev-vdW-DF2, and RPBE has no dispersion, which can give a molecule a false barrier to landing. The model has only the film's own surface and buries free carbon only where a quantity says so, so it can miss the decomposition that ends a real window. It assumes that by-products never return, so that an uphill cycle can run, that a dose of Si or B limits itself, and that just one layer of a compound film can react in a cycle, and mixes freely. It also assumes that H and a co-reactant's own species don't crowd the precursor's, though in DFT's layers they do. Many windows rest on that, so a note gives rev-vdW-DF2's value with shared crowding where it differs. Each cycle has its own list of steps, whose choice can change a carbon-bearing precursor's growth hundreds of times, and decide whether there is any. A full layer can jam, since a step's products need their whole size in it, which can give a false lack of growth. Growth can be very sensitive to those sizes: making one residue 7% smaller cut one cycle's a hundredfold, and giving fragments that differ only in H their own sizes, in place of one, moved some onsets by over 200 K, in several functionals alike. Growth counts as the film's where it's near its composition, the precursor doesn't go on depositing with its residues, and no one foreign solid stays favoured, with over one atom a nm² of its foreign elements on the face, through all the doses (in unlimited growth, the precursor's) of the last cycle, or of most of the last ones where they swing. One usually is after some dose, so a real film may be impure. Growth doesn't count as self-limited where a longer dose of the precursor, or of a co-reactant with Al or Zn, was found to raise the deposit steeply, to several layers. All four functionals put every checked deposition from a halide, a carbonyl or RuO4 too far uphill, by about half of its enthalpy's mean size, so a lack of growth, or etching, may be false even where they agree. This model missed our pass mark against published processes (70% of each outcome right, and temperatures within 50 K, better than guessing their median and 75% in order). So did an earlier version, whose cases guided its changes. It ran at its own doses, on flat faces, and is fitted to no case, but wasn't built blind to any. Growth counted, self-limited or not, at any temperature that the paper tried, unless one foreign solid stayed favoured. The figures are rev-vdW-DF2's. Its new cases are too few for a pass. Of 6 processes that grew the metal, it grew it in 3, but all of those are just old cases with one more dose. In 6 that grew an oxide or a nitride, it grew no metal, but nothing else either. For 7 precursors, its temperatures of decomposition were a mean 219 K from the published ones (42% of the absolute temperature; +162 K with its sign), or 120 K (23%; +40 K) if their carbon can become graphite, against 85 K for guessing their median. Many of the published ones are only upper bounds, and one is disputed. On the old cases, which are no test of the changes, it grew the metal in 19 of the 24 that did (RPBE in 4, and rev-vdW-DF2 in 2 if every adsorbate crowds every other), and wrongly in 3 of the 11 that didn't. It was off by 78 K (16%; +58 K) in 18 lowest reported temperatures of growth, against 47 K for guessing, and by 267 K (50%; +255 K) in 8 of decomposition, or 126 K (24%; +37 K) with graphite, against 86 K. Temperatures outside 50 to 650 °C count as those ends, and without graphite 9 of the 15 precursors didn't decompose below 650 °C. Most of the processes that grew the metal burn the ligands of Ru, Rh or Ir, and none confirms the model's growth from a chloride, or of a silicide or an aluminide. The model also missed our pass mark on published processes for Co, Cu, Ni, Pt, W and four nitrides, with no silicide or aluminide among them. They were listed beforehand, but the model was then changed after runs on closely related cycles, and a few weren't calculated. In rev-vdW-DF2 it grew the metal in 13 of 15 that did (7 if every adsorbate crowds every other, and 4 in RPBE), though two of those were only a Cu precursor's own decomposition. The count stayed at 13 until more of nitrogen's steps were added, which made it 14, but that came after these results had been seen, so the gain is no test. It grew the metal in just 2 of 12 more that had been set aside as poorer tests. It grew a conducting nitride in 2 of 10 that did, and only from 450 °C. Of 28 that gave an oxide, another nitride or nothing, it wrongly grew the conductor in 11 (4 with that crowding), and nothing in 14. With O₂ or O₃ as the only co-reactant, all 12 processes of Co, Cu, Ni and W really gave oxides, but it gave the metal in 7. It was off by a mean 122 K (23% of the absolute temperature; +89 K with its sign) in 11 lowest reported temperatures of growth, most of all on the nitrides, against 79 K for guessing their median. In 11 temperatures of decomposition, many only bounds and none on Cu or Ni, it was off by 264 K (51%; +264 K), or 135 K (26%; +84 K) with graphite, against 66 K. Those figures count as 650 °C the 2 that didn't grow below that, and the 7 that didn't decompose (1 with graphite)."], "members": [{"member": "Rh(100)", "note": "With shared crowding, 898 K. The cycles already deposit from 748 K in rev-vdW-DF2 (solid C), 598 K in r²SCAN+rVV10 (solid C) and 698 K in optB88-vdW (solid C), and only the favouring of that solid keeps this from counting. How much of it would form wasn't calculated. The precursor's carbon has no sink in the model's main runs, so any that stays shuts the face, and limits the growth by assumption. A lack of deposition by the precursor alone, or a window's upper end, is therefore no sign that it's stable. In the other limit, if its carbon can also become graphite with no barrier, which may be too easy, the precursor alone still stops up to 650 °C in rev-vdW-DF2. Other residues, or fragments that don't reach bare C, can still shut the face, so that is no sign of stability either. At 500 °C in r²SCAN+rVV10; 300, 400 and 475 °C in optB88-vdW the cycles don't settle, but swing, and their mean is given. Such swings need the model's uniform layer, and may not be real.", "rev-vdW-DF2": 773.0, "r²SCAN+rVV10": 773.0, "optB88-vdW": 748.0, "RPBE": 748.0}, {"member": "Rh(111)", "note": "With shared crowding, 623 K. The cycles already deposit from 523 K in rev-vdW-DF2 (solid C), 548 K in r²SCAN+rVV10 (solid C) and 498 K in optB88-vdW (solid C), and only the favouring of that solid keeps this from counting. How much of it would form wasn't calculated. At 400 °C rev-vdW-DF2 favours solid RhF3 after Rh(hfac)(CO)2, by 0.03 eV an atom; and C after HCOOH, by 0.07 eV an atom. The model keeps such atoms on top, for another dose to remove, so a real film may be less pure, or that solid. The precursor's carbon has no sink in the model's main runs, so any that stays shuts the face, and limits the growth by assumption. A lack of deposition by the precursor alone, or a window's upper end, is therefore no sign that it's stable. In the other limit, if its carbon can also become graphite with no barrier, which may be too easy, the precursor alone still stops up to 650 °C in rev-vdW-DF2. Other residues, or fragments that don't reach bare C, can still shut the face, so that is no sign of stability either. At 475 °C in RPBE the cycles don't settle, but swing, and their mean is given. Such swings need the model's uniform layer, and may not be real.", "rev-vdW-DF2": 673.0, "r²SCAN+rVV10": 698.0, "optB88-vdW": 648.0, "RPBE": 748.0}, {"member": "Rh(211)", "note": "With shared crowding, 748 K. The cycles already deposit from 498 K in rev-vdW-DF2 (solid C), 548 K in r²SCAN+rVV10 (solid C), 473 K in optB88-vdW (solid C) and 423 K in RPBE (solid C), and only the favouring of that solid keeps this from counting. How much of it would form wasn't calculated. At 350 °C rev-vdW-DF2 favours solid RhF3 after Rh(hfac)(CO)2, by 0.09 eV an atom. The model keeps such atoms on top, for another dose to remove, so a real film may be less pure, or that solid. In the model all sites are alike, and each fragment and top has the best place that was found, so on this face every site can act as the step's edge, and the terraces have no paths of their own. As the precursor lands, a ligand already lets go of much of its hold on the metal, so its binding includes that, and its first barriers aren't those of the whole molecule. Whether a search finds such a form is partly chance, and can make similar precursors' binding differ by over 2 eV. The precursor's carbon has no sink in the model's main runs, so any that stays shuts the face, and limits the growth by assumption. A lack of deposition by the precursor alone, or a window's upper end, is therefore no sign that it's stable. In the other limit, if its carbon can also become graphite with no barrier, which may be too easy, the precursor alone still stops up to 650 °C in rev-vdW-DF2. Other residues, or fragments that don't reach bare C, can still shut the face, so that is no sign of stability either. At 325 °C in r²SCAN+rVV10; 325 °C in RPBE the cycles don't settle, but swing, and their mean is given. Such swings need the model's uniform layer, and may not be real.", "rev-vdW-DF2": 573.0, "r²SCAN+rVV10": 648.0, "optB88-vdW": 548.0, "RPBE": 448.0}], "agreement": {"margin": 25.0, "all methods but RPBE": {"on_each_member's_sign": {"agree": 3, "disagree": 0}, "on_each_pair's_order": {"agree": 3, "disagree": 0}}, "all methods": {"on_each_member's_sign": {"agree": 3, "disagree": 0}, "on_each_pair's_order": {"agree": 2, "disagree": 0, "too_close_to_tell": 1}}, "r²SCAN+rVV10 against rev-vdW-DF2": {"on_each_member's_sign": {"agree": 3, "disagree": 0}, "on_each_pair's_order": {"agree": 3, "disagree": 0}, "mean_difference": 33.3, "mean_absolute_difference_as_percent_of_the_mean_size": 5.0, "mean_absolute_difference_in_changes_between_members_as_percent_of_their_mean_size": 37.5}, "optB88-vdW against rev-vdW-DF2": {"on_each_member's_sign": {"agree": 3, "disagree": 0}, "on_each_pair's_order": {"agree": 3, "disagree": 0}, "mean_difference": -25.0, "mean_absolute_difference_as_percent_of_the_mean_size": 3.7, "mean_absolute_difference_in_changes_between_members_as_percent_of_their_mean_size": 0.0}, "RPBE against rev-vdW-DF2": {"on_each_member's_sign": {"agree": 3, "disagree": 0}, "on_each_pair's_order": {"agree": 2, "disagree": 0, "too_close_to_tell": 1}, "mean_difference": -25.0, "mean_absolute_difference_as_percent_of_the_mean_size": 11.1, "mean_absolute_difference_in_changes_between_members_as_percent_of_their_mean_size": 100.0}}}, {"quantity": "the lowest temperature at which one dose of the precursor by itself leaves a C atom a nm² in broken ligands, in K", "methods_and_checks": ["Our own mean-field simulations of thermal ALD on one face of the film, every 25 °C from 50 to 650 °C, with rate constants from plane-wave DFT: rev-vdW-DF2's structures and vibrations, and each functional's single points. Doses are 10 Pa of the precursor for 2 s and 100 Pa of each co-reactant for 10 s. optB88-vdW is close kin to rev-vdW-DF2, and RPBE has no dispersion, which can give a molecule a false barrier to landing. The model has only the film's own surface and buries free carbon only where a quantity says so, so it can miss the decomposition that ends a real window. It assumes that by-products never return, so that an uphill cycle can run, that a dose of Si or B limits itself, and that just one layer of a compound film can react in a cycle, and mixes freely. It also assumes that H and a co-reactant's own species don't crowd the precursor's, though in DFT's layers they do. Many windows rest on that, so a note gives rev-vdW-DF2's value with shared crowding where it differs. Each cycle has its own list of steps, whose choice can change a carbon-bearing precursor's growth hundreds of times, and decide whether there is any. A full layer can jam, since a step's products need their whole size in it, which can give a false lack of growth. Growth can be very sensitive to those sizes: making one residue 7% smaller cut one cycle's a hundredfold, and giving fragments that differ only in H their own sizes, in place of one, moved some onsets by over 200 K, in several functionals alike. Growth counts as the film's where it's near its composition, the precursor doesn't go on depositing with its residues, and no one foreign solid stays favoured, with over one atom a nm² of its foreign elements on the face, through all the doses (in unlimited growth, the precursor's) of the last cycle, or of most of the last ones where they swing. One usually is after some dose, so a real film may be impure. Growth doesn't count as self-limited where a longer dose of the precursor, or of a co-reactant with Al or Zn, was found to raise the deposit steeply, to several layers. All four functionals put every checked deposition from a halide, a carbonyl or RuO4 too far uphill, by about half of its enthalpy's mean size, so a lack of growth, or etching, may be false even where they agree. This model missed our pass mark against published processes (70% of each outcome right, and temperatures within 50 K, better than guessing their median and 75% in order). So did an earlier version, whose cases guided its changes. It ran at its own doses, on flat faces, and is fitted to no case, but wasn't built blind to any. Growth counted, self-limited or not, at any temperature that the paper tried, unless one foreign solid stayed favoured. The figures are rev-vdW-DF2's. Its new cases are too few for a pass. Of 6 processes that grew the metal, it grew it in 3, but all of those are just old cases with one more dose. In 6 that grew an oxide or a nitride, it grew no metal, but nothing else either. For 7 precursors, its temperatures of decomposition were a mean 219 K from the published ones (42% of the absolute temperature; +162 K with its sign), or 120 K (23%; +40 K) if their carbon can become graphite, against 85 K for guessing their median. Many of the published ones are only upper bounds, and one is disputed. On the old cases, which are no test of the changes, it grew the metal in 19 of the 24 that did (RPBE in 4, and rev-vdW-DF2 in 2 if every adsorbate crowds every other), and wrongly in 3 of the 11 that didn't. It was off by 78 K (16%; +58 K) in 18 lowest reported temperatures of growth, against 47 K for guessing, and by 267 K (50%; +255 K) in 8 of decomposition, or 126 K (24%; +37 K) with graphite, against 86 K. Temperatures outside 50 to 650 °C count as those ends, and without graphite 9 of the 15 precursors didn't decompose below 650 °C. Most of the processes that grew the metal burn the ligands of Ru, Rh or Ir, and none confirms the model's growth from a chloride, or of a silicide or an aluminide. The model also missed our pass mark on published processes for Co, Cu, Ni, Pt, W and four nitrides, with no silicide or aluminide among them. They were listed beforehand, but the model was then changed after runs on closely related cycles, and a few weren't calculated. In rev-vdW-DF2 it grew the metal in 13 of 15 that did (7 if every adsorbate crowds every other, and 4 in RPBE), though two of those were only a Cu precursor's own decomposition. The count stayed at 13 until more of nitrogen's steps were added, which made it 14, but that came after these results had been seen, so the gain is no test. It grew the metal in just 2 of 12 more that had been set aside as poorer tests. It grew a conducting nitride in 2 of 10 that did, and only from 450 °C. Of 28 that gave an oxide, another nitride or nothing, it wrongly grew the conductor in 11 (4 with that crowding), and nothing in 14. With O₂ or O₃ as the only co-reactant, all 12 processes of Co, Cu, Ni and W really gave oxides, but it gave the metal in 7. It was off by a mean 122 K (23% of the absolute temperature; +89 K with its sign) in 11 lowest reported temperatures of growth, most of all on the nitrides, against 79 K for guessing their median. In 11 temperatures of decomposition, many only bounds and none on Cu or Ni, it was off by 264 K (51%; +264 K), or 135 K (26%; +84 K) with graphite, against 66 K. Those figures count as 650 °C the 2 that didn't grow below that, and the 7 that didn't decompose (1 with graphite)."], "members": [{"member": "Rh(100)", "note": "Perhaps lower in rev-vdW-DF2, r²SCAN+rVV10, optB88-vdW and RPBE. The precursor's carbon has no sink in the model's main runs, so any that stays shuts the face, and limits the growth by assumption. A lack of deposition by the precursor alone, or a window's upper end, is therefore no sign that it's stable. In the other limit, if its carbon can also become graphite with no barrier, which may be too easy, the precursor alone still stops up to 650 °C in rev-vdW-DF2. Other residues, or fragments that don't reach bare C, can still shut the face, so that is no sign of stability either.", "rev-vdW-DF2": 323.0, "r²SCAN+rVV10": 323.0, "optB88-vdW": 323.0, "RPBE": 323.0}, {"member": "Rh(111)", "note": "Perhaps lower in rev-vdW-DF2 and optB88-vdW. The precursor's carbon has no sink in the model's main runs, so any that stays shuts the face, and limits the growth by assumption. A lack of deposition by the precursor alone, or a window's upper end, is therefore no sign that it's stable. In the other limit, if its carbon can also become graphite with no barrier, which may be too easy, the precursor alone still stops up to 650 °C in rev-vdW-DF2. Other residues, or fragments that don't reach bare C, can still shut the face, so that is no sign of stability either.", "rev-vdW-DF2": 323.0, "r²SCAN+rVV10": 348.0, "optB88-vdW": 323.0, "RPBE": 498.0}, {"member": "Rh(211)", "note": "Perhaps lower in rev-vdW-DF2, r²SCAN+rVV10, optB88-vdW and RPBE. In the model all sites are alike, and each fragment and top has the best place that was found, so on this face every site can act as the step's edge, and the terraces have no paths of their own. As the precursor lands, a ligand already lets go of much of its hold on the metal, so its binding includes that, and its first barriers aren't those of the whole molecule. Whether a search finds such a form is partly chance, and can make similar precursors' binding differ by over 2 eV. The precursor's carbon has no sink in the model's main runs, so any that stays shuts the face, and limits the growth by assumption. A lack of deposition by the precursor alone, or a window's upper end, is therefore no sign that it's stable. In the other limit, if its carbon can also become graphite with no barrier, which may be too easy, the precursor alone still stops up to 650 °C in rev-vdW-DF2. Other residues, or fragments that don't reach bare C, can still shut the face, so that is no sign of stability either.", "rev-vdW-DF2": 323.0, "r²SCAN+rVV10": 323.0, "optB88-vdW": 323.0, "RPBE": 323.0}], "agreement": {"margin": 25.0, "all methods but RPBE": {"on_each_member's_sign": {"agree": 3, "disagree": 0}, "on_each_pair's_order": {"agree": 0, "disagree": 0, "too_close_to_tell": 3}}, "all methods": {"on_each_member's_sign": {"agree": 3, "disagree": 0}, "on_each_pair's_order": {"agree": 0, "disagree": 0, "too_close_to_tell": 3}}, "r²SCAN+rVV10 against rev-vdW-DF2": {"on_each_member's_sign": {"agree": 3, "disagree": 0}, "on_each_pair's_order": {"agree": 0, "disagree": 0, "too_close_to_tell": 3}, "mean_difference": 8.33, "mean_absolute_difference_as_percent_of_the_mean_size": 2.6, "mean_absolute_difference_in_changes_between_members_as_percent_of_their_mean_size": null}, "optB88-vdW against rev-vdW-DF2": {"on_each_member's_sign": {"agree": 3, "disagree": 0}, "on_each_pair's_order": {"agree": 0, "disagree": 0, "too_close_to_tell": 3}, "mean_difference": 0.0, "mean_absolute_difference_as_percent_of_the_mean_size": 0.0, "mean_absolute_difference_in_changes_between_members_as_percent_of_their_mean_size": null}, "RPBE against rev-vdW-DF2": {"on_each_member's_sign": {"agree": 3, "disagree": 0}, "on_each_pair's_order": {"agree": 0, "disagree": 0, "too_close_to_tell": 3}, "mean_difference": 58.3, "mean_absolute_difference_as_percent_of_the_mean_size": 18.1, "mean_absolute_difference_in_changes_between_members_as_percent_of_their_mean_size": null}}}, {"quantity": "the width of the film's window of self-limited growth up to 400 °C, in K (25 for each temperature in it)", "methods_and_checks": ["Our own mean-field simulations of thermal ALD on one face of the film, every 25 °C from 50 to 650 °C, with rate constants from plane-wave DFT: rev-vdW-DF2's structures and vibrations, and each functional's single points. Doses are 10 Pa of the precursor for 2 s and 100 Pa of each co-reactant for 10 s. optB88-vdW is close kin to rev-vdW-DF2, and RPBE has no dispersion, which can give a molecule a false barrier to landing. The model has only the film's own surface and buries free carbon only where a quantity says so, so it can miss the decomposition that ends a real window. It assumes that by-products never return, so that an uphill cycle can run, that a dose of Si or B limits itself, and that just one layer of a compound film can react in a cycle, and mixes freely. It also assumes that H and a co-reactant's own species don't crowd the precursor's, though in DFT's layers they do. Many windows rest on that, so a note gives rev-vdW-DF2's value with shared crowding where it differs. Each cycle has its own list of steps, whose choice can change a carbon-bearing precursor's growth hundreds of times, and decide whether there is any. A full layer can jam, since a step's products need their whole size in it, which can give a false lack of growth. Growth can be very sensitive to those sizes: making one residue 7% smaller cut one cycle's a hundredfold, and giving fragments that differ only in H their own sizes, in place of one, moved some onsets by over 200 K, in several functionals alike. Growth counts as the film's where it's near its composition, the precursor doesn't go on depositing with its residues, and no one foreign solid stays favoured, with over one atom a nm² of its foreign elements on the face, through all the doses (in unlimited growth, the precursor's) of the last cycle, or of most of the last ones where they swing. One usually is after some dose, so a real film may be impure. Growth doesn't count as self-limited where a longer dose of the precursor, or of a co-reactant with Al or Zn, was found to raise the deposit steeply, to several layers. All four functionals put every checked deposition from a halide, a carbonyl or RuO4 too far uphill, by about half of its enthalpy's mean size, so a lack of growth, or etching, may be false even where they agree. This model missed our pass mark against published processes (70% of each outcome right, and temperatures within 50 K, better than guessing their median and 75% in order). So did an earlier version, whose cases guided its changes. It ran at its own doses, on flat faces, and is fitted to no case, but wasn't built blind to any. Growth counted, self-limited or not, at any temperature that the paper tried, unless one foreign solid stayed favoured. The figures are rev-vdW-DF2's. Its new cases are too few for a pass. Of 6 processes that grew the metal, it grew it in 3, but all of those are just old cases with one more dose. In 6 that grew an oxide or a nitride, it grew no metal, but nothing else either. For 7 precursors, its temperatures of decomposition were a mean 219 K from the published ones (42% of the absolute temperature; +162 K with its sign), or 120 K (23%; +40 K) if their carbon can become graphite, against 85 K for guessing their median. Many of the published ones are only upper bounds, and one is disputed. On the old cases, which are no test of the changes, it grew the metal in 19 of the 24 that did (RPBE in 4, and rev-vdW-DF2 in 2 if every adsorbate crowds every other), and wrongly in 3 of the 11 that didn't. It was off by 78 K (16%; +58 K) in 18 lowest reported temperatures of growth, against 47 K for guessing, and by 267 K (50%; +255 K) in 8 of decomposition, or 126 K (24%; +37 K) with graphite, against 86 K. Temperatures outside 50 to 650 °C count as those ends, and without graphite 9 of the 15 precursors didn't decompose below 650 °C. Most of the processes that grew the metal burn the ligands of Ru, Rh or Ir, and none confirms the model's growth from a chloride, or of a silicide or an aluminide. The model also missed our pass mark on published processes for Co, Cu, Ni, Pt, W and four nitrides, with no silicide or aluminide among them. They were listed beforehand, but the model was then changed after runs on closely related cycles, and a few weren't calculated. In rev-vdW-DF2 it grew the metal in 13 of 15 that did (7 if every adsorbate crowds every other, and 4 in RPBE), though two of those were only a Cu precursor's own decomposition. The count stayed at 13 until more of nitrogen's steps were added, which made it 14, but that came after these results had been seen, so the gain is no test. It grew the metal in just 2 of 12 more that had been set aside as poorer tests. It grew a conducting nitride in 2 of 10 that did, and only from 450 °C. Of 28 that gave an oxide, another nitride or nothing, it wrongly grew the conductor in 11 (4 with that crowding), and nothing in 14. With O₂ or O₃ as the only co-reactant, all 12 processes of Co, Cu, Ni and W really gave oxides, but it gave the metal in 7. It was off by a mean 122 K (23% of the absolute temperature; +89 K with its sign) in 11 lowest reported temperatures of growth, most of all on the nitrides, against 79 K for guessing their median. In 11 temperatures of decomposition, many only bounds and none on Cu or Ni, it was off by 264 K (51%; +264 K), or 135 K (26%; +84 K) with graphite, against 66 K. Those figures count as 650 °C the 2 that didn't grow below that, and the 7 that didn't decompose (1 with graphite)."], "members": [{"member": "Rh(100)", "note": "The precursor's carbon has no sink in the model's main runs, so any that stays shuts the face, and limits the growth by assumption. A lack of deposition by the precursor alone, or a window's upper end, is therefore no sign that it's stable. In the other limit, if its carbon can also become graphite with no barrier, which may be too easy, the precursor alone still stops up to 650 °C in rev-vdW-DF2. Other residues, or fragments that don't reach bare C, can still shut the face, so that is no sign of stability either. At 500 °C in r²SCAN+rVV10; 300, 400 and 475 °C in optB88-vdW the cycles don't settle, but swing, and their mean is given. Such swings need the model's uniform layer, and may not be real.", "rev-vdW-DF2": 0.0, "r²SCAN+rVV10": 0.0, "optB88-vdW": 0.0, "RPBE": 0.0}, {"member": "Rh(111)", "note": "With shared crowding, 75 K. At 400 °C rev-vdW-DF2 favours solid RhF3 after Rh(hfac)(CO)2, by 0.03 eV an atom; and C after HCOOH, by 0.07 eV an atom. The model keeps such atoms on top, for another dose to remove, so a real film may be less pure, or that solid. The precursor's carbon has no sink in the model's main runs, so any that stays shuts the face, and limits the growth by assumption. A lack of deposition by the precursor alone, or a window's upper end, is therefore no sign that it's stable. In the other limit, if its carbon can also become graphite with no barrier, which may be too easy, the precursor alone still stops up to 650 °C in rev-vdW-DF2. Other residues, or fragments that don't reach bare C, can still shut the face, so that is no sign of stability either. At 475 °C in RPBE the cycles don't settle, but swing, and their mean is given. Such swings need the model's uniform layer, and may not be real.", "rev-vdW-DF2": 25.0, "r²SCAN+rVV10": 0.0, "optB88-vdW": 50.0, "RPBE": 0.0}, {"member": "Rh(211)", "note": "With shared crowding, 0 K. At 350 °C rev-vdW-DF2 favours solid RhF3 after Rh(hfac)(CO)2, by 0.09 eV an atom. The model keeps such atoms on top, for another dose to remove, so a real film may be less pure, or that solid. In the model all sites are alike, and each fragment and top has the best place that was found, so on this face every site can act as the step's edge, and the terraces have no paths of their own. As the precursor lands, a ligand already lets go of much of its hold on the metal, so its binding includes that, and its first barriers aren't those of the whole molecule. Whether a search finds such a form is partly chance, and can make similar precursors' binding differ by over 2 eV. The precursor's carbon has no sink in the model's main runs, so any that stays shuts the face, and limits the growth by assumption. A lack of deposition by the precursor alone, or a window's upper end, is therefore no sign that it's stable. In the other limit, if its carbon can also become graphite with no barrier, which may be too easy, the precursor alone still stops up to 650 °C in rev-vdW-DF2. Other residues, or fragments that don't reach bare C, can still shut the face, so that is no sign of stability either. At 325 °C in r²SCAN+rVV10; 325 °C in RPBE the cycles don't settle, but swing, and their mean is given. Such swings need the model's uniform layer, and may not be real.", "rev-vdW-DF2": 125.0, "r²SCAN+rVV10": 50.0, "optB88-vdW": 150.0, "RPBE": 250.0}], "agreement": {"margin": 25.0, "all methods but RPBE": {"on_each_member's_sign": {"agree": 1, "disagree": 0, "too_close_to_tell": 2}, "on_each_pair's_order": {"agree": 2, "disagree": 0, "too_close_to_tell": 1}}, "all methods": {"on_each_member's_sign": {"agree": 1, "disagree": 0, "too_close_to_tell": 2}, "on_each_pair's_order": {"agree": 2, "disagree": 0, "too_close_to_tell": 1}}, "r²SCAN+rVV10 against rev-vdW-DF2": {"on_each_member's_sign": {"agree": 1, "disagree": 0, "too_close_to_tell": 2}, "on_each_pair's_order": {"agree": 2, "disagree": 0, "too_close_to_tell": 1}, "mean_difference": -33.3, "mean_absolute_difference_as_percent_of_the_mean_size": 66.7, "mean_absolute_difference_in_changes_between_members_as_percent_of_their_mean_size": 60.0}, "optB88-vdW against rev-vdW-DF2": {"on_each_member's_sign": {"agree": 1, "disagree": 0, "too_close_to_tell": 2}, "on_each_pair's_order": {"agree": 2, "disagree": 0, "too_close_to_tell": 1}, "mean_difference": 16.7, "mean_absolute_difference_as_percent_of_the_mean_size": 33.3, "mean_absolute_difference_in_changes_between_members_as_percent_of_their_mean_size": 20.0}, "RPBE against rev-vdW-DF2": {"on_each_member's_sign": {"agree": 1, "disagree": 0, "too_close_to_tell": 2}, "on_each_pair's_order": {"agree": 2, "disagree": 0, "too_close_to_tell": 1}, "mean_difference": 33.3, "mean_absolute_difference_as_percent_of_the_mean_size": 100.0, "mean_absolute_difference_in_changes_between_members_as_percent_of_their_mean_size": 120.0}}}]}